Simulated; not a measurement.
{"reaction": "Hf(CH3)2Cp2 + SiH3NHSiH3 → Hf(N(SiH3)2)(CH3)Cp2 + CH4", "site": "SiH3NHSiH3 stands for an imide bridge. The surface is silicon nitride.", "what": "Exchange. It breaks Hf–C and H–N, and makes Hf–N and H–C.", "abbreviations": {"Cp": "cyclopentadienyl, C5H5"}, "about": "In area-selective deposition, unwanted growth often starts at a few sites or flaws of the surface that should stay bare. This is one first reaction at such a site, of a precursor, a fragment of one, an inhibitor, a co-reactant or a by-product. The second reactant is a small molecule that stands for one site of a surface, and its other groups only cap the bonds that would go on into the solid. It's free in the gas, so it lacks the solid's stiffness, crowding and neighbouring sites, and a cap that bends round and binds can set a value or a trend. Each molecule is taken as a monomer, though some dimerise, as many of Al's do. The entropies and rates are those of two free molecules, so they don't give a chance of sticking to a surface. The reaction was listed by rule, so the same pair may react faster in another way, and its molecules may never have been made. A complex may be held by a cap, and needn't be the lowest. Formulas show which atoms were joined at the start, and no multiple bonds.", "method": {"program": "PySCF 2.15.1, in Gaussian basis sets with density fitting. Elements beyond Kr have scalar-relativistic core potentials, and lighter ones no relativity.", "search": "The learned potential OrbMol-v2 searched each molecule's shapes, conformers and spins. It sought the path from random guesses with the bonds half made, and by drawing the free molecules together, and followed each saddle down on both sides. Isomers of one complex are taken to interconvert freely.", "structures": "The lowest few forms of each molecule and the lowest path's saddles were relaxed in ωB97X-D3(BJ), in def2-TZVP with def2-SVP on C and H. So were that path's intermediates, and the reactants' complex and the deepest one where the potential binds them by over 34 kJ/mol, in one whole spin. That functional also gave the harmonic vibrations (by finite differences), the dipoles, the Mayer bond orders and the Hirshfeld charges, whose free atoms are spherical, spin-restricted Hartree–Fock ones.", "energies": "Single points on those structures in def2-TZVPD, with no counterpoise correction. ωB97M-V is the main method, and each molecule has the spin that is lowest in it. Open shells are unrestricted, and so is a singlet saddle, pair's complex or molecule with a partly filled d shell, where ωB97X-D3(BJ) finds that lower. Those states were tested for stability only in that functional, from which the others start. The d⁰ molecules of Cr, Ru and Os were tested too, unless a doubt says otherwise, but are taken as open shells only where all four functionals prefer that by 8 kJ/mol or more, since exact exchange favours it. Other singlet molecules are restricted and untested. r²SCAN has no exact exchange, and usually puts barriers too low. Spin–orbit coupling is left out, but for the levels of free O, OH and halogen atoms, which are from separate first-order PBE0 runs in our DFT code.", "thermal_terms": "Ideal gases at 1 bar, of rigid rotors with unscaled harmonic vibrations, each in one conformer. The entropy of modes under about 100 cm⁻¹ is damped by Grimme's formula. All the methods share these terms.", "rates": "Transition-state theory from the free reactants over each saddle, with Eckart's tunnelling. That is in series with their meeting, as hard spheres 5 Å across, and with the products' parting, by detailed balance with such a meeting (or for a single product, with its falling apart at kT/h). They're forward rates, in the limit of high pressure, with any complex in a steady state. An error of 10 kJ/mol changes one eightfold at 300 °C. The shared entropies' error can be tenfold too, and isn't in the spread."}, "known_errors": ["Against measurements on small molecules, ωB97M-V missed three of our five marks. Its reaction enthalpies are off by 7 kJ/mol on average (8%) in 27 cases with no transition metal, which passed, and by 20 (24%) in 14 with one, which missed. Its 16 rates of abstraction are off threefold on average, which passed. Its 12 other rates are off twentyfold, and their changes between like cases by 106%, which missed. The worst are its only two of transition metals: Ti(NMe2)4 with NH3 is ten million times too slow, for no known reason, and Fe(CO)4 with H2, which changes spin, 20,000 times too fast. Its 20 activation energies are off by 7 kJ/mol (42%), which missed. In that order CCSD(T), which lacks that Ti case, is off by 6%, 16%, elevenfold, eightfold and 21%. Four more cases have no calculated rate. Nearly all the rates are of silanes and germanes, and none is of Mo, W, Ru, Rh or Ir, nor of an exchange between centres, a silylation, an addition to an oxo or a transfer of O.", "In 47 random cases with a rate, most of them small, a separate search from other random starts gave one over ten times higher in 1 (2%), by 300,000 times, and over ten times lower in 2.", "DFT refines only the potential's lowest saddle for a stage, unless that fails. ", "No site's model was checked against a measurement on a surface. So a small difference between two sites may be chance."], "molecules": {"Hf(CH3)2Cp2": {"spin": "singlet", "reacting_bonds": ["Hf–C 2.25 Å, order 1.07"], "charges_e": ["Hf +0.53"], "dipole_D": 1.9, "symmetry_number": 2}, "SiH3NHSiH3": {"spin": "singlet", "reacting_bonds": ["H–N 1.01 Å, order 0.91"], "dipole_D": 0.92, "symmetry_number": 2}, "Hf(N(SiH3)2)(CH3)Cp2": {"spin": "singlet", "reacting_bonds": ["Hf–N 2.09 Å, order 0.84"], "charges_e": ["Hf +0.58"], "dipole_D": 3.03, "symmetry_number": 1}, "CH4": {"spin": "singlet", "reacting_bonds": ["H–C 1.10 Å, order 1.00"], "dipole_D": 0.0, "symmetry_number": 12}}, "reaction_enthalpy_at_298_K_kJ_mol": {"ωB97M-V": -122.5, "PW6B95-D3(BJ)": -132.0, "PBE0-D3(BJ)": -122.2, "r²SCAN-D4": -123.1, "range": "9.8 kJ/mol, 8% of their mean size", "signs": "agree"}, "of_which_zero_point_kJ_mol": 3.3, "reaction_entropy_at_298_K_J_mol_K": -49.9, "ωB97M-V_reaction_free_energy_at_1_bar_kJ_mol": {"100 °C": -103.8, "200 °C": -98.5, "300 °C": -93.1, "400 °C": -87.5}, "paths": [{"whole_spin": "singlet", "tries": 208, "path": "The lowest found. A lower one may exist.", "stages": [{"saddle_between": "the reactants' complex and the products' complex, by descents on the potential, whose saddle is like this one", "imaginary_mode_cm-1": "1129i", "enthalpy_over_the_free_reactants_at_298_K_kJ_mol": {"ωB97M-V": 55.0, "PW6B95-D3(BJ)": 39.5, "PBE0-D3(BJ)": 45.0, "r²SCAN-D4": 47.7, "range": "15.5 kJ/mol, 33% of their mean size", "signs": "agree"}, "of_which_zero_point_kJ_mol": 6.3, "entropy_at_298_K_J_mol_K": -227.8, "parting": ["Hf–C 2.57 Å, order 0.67", "H–N 1.22 Å, order 0.37"], "forming": ["Hf–N 2.40 Å, order 0.37", "H–C 1.45 Å, order 0.45"], "other_bonds_between_the_two": ["Hf–H 2.15 Å, order 0.19"], "charge_on_the_first_reactants_atoms_e": 0.12, "structure_Å": "Hf 0.00 0.00 0.00; C -0.52 -2.22 0.23; H -1.58 -2.37 0.51; H 0.08 -2.73 1.00; H -0.37 -2.77 -0.71; C -0.83 2.09 -1.26; H 0.07 2.60 -0.89; H -0.82 2.21 -2.35; H -1.70 2.64 -0.87; C 2.20 0.94 -0.69; H 2.41 1.98 -0.44; C 1.61 0.48 -1.89; H 1.27 1.10 -2.72; C 1.51 -0.93 -1.82; H 1.09 -1.59 -2.58; C 2.07 -1.35 -0.59; H 2.14 -2.37 -0.24; C 2.50 -0.20 0.11; H 2.99 -0.19 1.08; C -0.47 1.86 1.67; H -0.52 2.89 1.32; C -1.57 0.96 1.73; H -2.60 1.19 1.47; C -1.09 -0.26 2.26; H -1.68 -1.16 2.44; C 0.30 -0.14 2.47; H 0.96 -0.92 2.85; C 0.67 1.19 2.13; H 1.67 1.62 2.20; Si -1.71 -1.01 -2.98; H -0.71 -0.19 -3.72; H -1.23 -2.42 -2.96; H -2.99 -0.97 -3.75; N -1.92 -0.34 -1.40; H -1.46 0.79 -1.36; Si -3.49 -0.47 -0.68; H -4.06 0.89 -0.47; H -4.39 -1.24 -1.57; H -3.48 -1.14 0.65"}]}], "rates": {"°C": [100, 200, 300, 400], "log10_rate_constant_cm3_per_molecule_and_s": {"ωB97M-V": [-25.6, -23.9, -22.7, -21.8], "PW6B95-D3(BJ)": [-23.4, -22.1, -21.3, -20.6], "PBE0-D3(BJ)": [-24.2, -22.8, -21.8, -21.0], "r²SCAN-D4": [-24.5, -23.0, -22.0, -21.2], "range": [2.2, 1.8, 1.4, 1.2]}, "ωB97M-V_log10_chance_per_collision": [-16.0, -14.4, -13.2, -12.4], "ωB97M-V_limited_at_300_°C_by": "a saddle", "ωB97M-V_tunnelling_factor_at_the_highest_saddle": [2.5, 1.7, 1.4, 1.3]}, "run_times": ["search over shapes, conformers and spins, with the learned potential OrbMol-v2, 2 runs (29 to 34 atoms): 193 to 261 s each on 16 vCPUs (AMD EPYC).", "ωB97X-D3(BJ) relaxations and vibrations, and single points in four functionals, in PySCF (29 atoms): 4,411 s on 8 vCPUs (AMD EPYC).", "search over shapes, conformers and spins, with the learned potential OrbMol-v2, 2 runs (5 to 10 atoms): 9 to 15 s each on 4 vCPUs (AMD EPYC, Intel Xeon).", "ωB97X-D3(BJ) relaxations and vibrations, and single points in four functionals, in PySCF, 2 runs (5 to 10 atoms): 15 to 154 s each on 4 vCPUs (AMD EPYC, Intel Xeon).", "ωB97X-D3(BJ) relaxations and vibrations, and single points in four functionals, in PySCF (34 atoms): 7,798 s on 16 vCPUs (AMD EPYC).", "search for a reaction's path, with the learned potential OrbMol-v2, 2 runs (39 atoms): 2,363 to 2,916 s each on 16 vCPUs (AMD EPYC).", "ωB97X-D3(BJ) saddle search and vibrations, and single points in four functionals, in PySCF (39 atoms): 4,432 s on 32 vCPUs (AMD EPYC)."]}